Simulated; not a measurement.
{"material": "amorphous As₁₇Si₉Se₃₉.₂Te₃₄.₈", "family": "chalcogenide glasses", "design": {"Ge": 0, "As": 17, "Sb": 0, "Si": 9, "Ga": 0, "chalcogens": {"Se": 53, "Te": 47}}, "nominal_atomic_percent": {"As": 17, "Si": 9, "Se": 39.22, "Te": 34.78}, "method": "One small cell of this glass, which a learned potential quenched from the melt. r²SCAN-D3 in the DFT code relaxed the atoms without spin, in a cell whose volume the potential had set, and HSE06 was run on the result. A gap lies between a cell's highest filled and lowest empty levels at Γ. The gap without tail states leaves about four orbitals per hundred atoms out of each band. The formation energy is from the elements' crystals, with no correction. The quench is many orders of magnitude faster than any real melt's, and the glass has no hydrogen or pores, so a deposited film may be denser or lighter. This composition may crystallise or unmix when it is really melted. In tests r²SCAN-D3 lowered the potential's resting cells by 20 to 75 meV/atom, so the potential's structures are approximate.", "check_against_measurements": "None of these values has been checked against measurements.", "atoms_in_the_cell": {"As": 14, "Se": 32, "Si": 7, "Te": 28}, "shows_crystalline_order": false, "formation_energy_ev_per_atom": -0.047, "r2scan_gap_ev": 0.661, "r2scan_gap_without_tail_states_ev": 1.27, "hse06_gap_ev": 1.062, "hse06_gap_without_tail_states_ev": 1.708, "relaxation": {"converged": true, "steps": 30, "energy_change_ev": -3.052, "largest_force_left_ev_per_angstrom": 0.055}, "structure_from_the_learned_potential": {"cubic_cell_side_angstrom": 13.896, "positions_angstrom": {"As": [[3.87, 4.821, 7.877], [10.649, 13.615, 1.684], [6.964, 6.791, 11.551], [3.988, 12.965, 5.41], [2.981, 11.216, 12.815], [10.546, 5.584, 11.753], [9.493, 6.613, 8.576], [2.467, 5.936, 1.503], [12.593, 0.18, 10.396], [6.046, 13.726, 12.007], [11.358, 8.264, 2.839], [5.875, 6.227, 2.321], [0.463, 7.481, 10.472], [4.549, 13.369, 8.976]], "Se": [[6.248, 4.504, 8.264], [5.103, 5.044, 4.295], [9.114, 4.663, 13.502], [12.194, 0.629, 0.057], [12.265, 8.268, 11.26], [13.442, 9.495, 2.562], [7.261, 8.007, 13.625], [13.712, 6.92, 8.178], [1.576, 4.954, 4.804], [13.687, 6.549, 4.708], [3.688, 7.459, 0.08], [11.962, 0.179, 3.685], [9.917, 10.233, 2.781], [0.832, 10.092, 5.93], [6.95, 13.336, 0.347], [3.876, 0.567, 12.917], [9.361, 2.233, 5.641], [11.788, 3.971, 3.745], [3.004, 8.333, 3.715], [9.542, 12.09, 6.033], [10.893, 7.741, 0.488], [4.59, 0.944, 2.741], [11.739, 0.147, 8.132], [3.787, 11.416, 1.222], [9.383, 1.78, 1.84], [0.317, 6.288, 0.457], [11.475, 11.985, 10.8], [9.451, 4.558, 9.85], [1.706, 13.032, 4.518], [3.695, 7.109, 7.077], [11.683, 10.077, 7.918], [8.281, 6.193, 2.838]], "Si": [[3.352, 6.402, 4.929], [9.315, 10.08, 4.97], [8.877, 6.678, 0.684], [10.608, 2.015, 3.729], [13.776, 9.179, 7.797], [0.76, 8.549, 4.247], [4.744, 13.473, 0.914]], "Te": [[13.513, 1.363, 6.771], [13.055, 4.008, 0.659], [10.674, 4.456, 6.046], [1.691, 8.943, 13.415], [0.153, 12.828, 0.264], [12.601, 3.916, 11.816], [2.019, 1.0, 2.806], [0.279, 3.357, 8.533], [3.168, 3.735, 0.224], [8.426, 8.442, 10.135], [3.846, 11.347, 7.471], [5.862, 4.205, 0.504], [5.202, 10.577, 11.511], [1.225, 13.351, 10.004], [1.444, 9.844, 9.655], [4.694, 7.815, 10.63], [10.847, 8.423, 6.108], [7.365, 6.409, 6.986], [7.145, 12.784, 8.812], [3.277, 5.194, 10.443], [6.917, 9.338, 5.241], [7.806, 13.474, 4.72], [6.847, 2.294, 11.401], [12.892, 10.686, 12.527], [4.143, 1.175, 6.998], [2.007, 2.166, 10.349], [6.294, 11.409, 3.515], [8.216, 1.378, 9.186]]}}, "structure_relaxed_by_dft": {"cubic_cell_side_angstrom": 13.896, "positions_angstrom": {"As": [[4.126, 5.048, 7.686], [9.96, 0.005, 1.99], [6.945, 6.606, 11.844], [4.094, 13.149, 5.489], [2.732, 11.413, 12.936], [11.127, 5.495, 11.556], [9.678, 6.892, 8.587], [2.33, 5.758, 1.441], [12.527, 13.702, 10.69], [5.914, 13.789, 11.928], [11.336, 8.238, 2.717], [5.977, 6.338, 2.101], [0.391, 7.041, 10.259], [5.025, 13.718, 8.94]], "Se": [[6.284, 5.329, 8.668], [5.136, 5.203, 4.162], [8.599, 4.749, 13.303], [11.157, 0.731, 13.87], [12.056, 7.632, 10.91], [13.303, 9.711, 2.623], [7.229, 8.051, 13.794], [0.031, 6.669, 7.848], [1.776, 5.209, 4.212], [13.824, 6.645, 4.586], [3.606, 7.561, 13.383], [11.662, 0.389, 3.659], [9.667, 9.968, 2.553], [1.015, 10.037, 5.971], [6.947, 13.27, 0.216], [3.774, 0.571, 13.01], [9.651, 2.503, 6.113], [11.712, 4.209, 3.794], [3.05, 8.52, 3.404], [9.815, 11.828, 5.951], [10.982, 7.436, 0.413], [4.858, 1.003, 2.714], [11.425, 0.1, 8.519], [3.663, 11.519, 1.312], [8.881, 2.131, 2.397], [0.054, 5.995, 0.867], [11.573, 11.51, 10.88], [10.043, 4.681, 9.51], [1.817, 13.536, 4.834], [3.648, 7.352, 6.872], [11.677, 9.776, 7.784], [8.287, 6.089, 2.813]], "Si": [[3.501, 6.684, 4.733], [9.254, 9.944, 4.818], [8.869, 6.594, 0.666], [10.481, 2.306, 3.995], [13.814, 8.949, 7.671], [0.844, 8.71, 4.127], [4.778, 13.477, 0.918]], "Te": [[13.428, 0.521, 6.936], [12.988, 3.661, 0.336], [11.447, 4.34, 6.425], [1.506, 9.052, 13.283], [13.302, 13.308, 0.19], [13.092, 3.723, 11.462], [2.37, 1.448, 2.925], [0.42, 2.864, 7.967], [2.968, 3.519, 0.474], [8.431, 8.275, 10.446], [3.949, 11.68, 7.697], [5.898, 4.295, 0.308], [4.796, 10.765, 11.441], [1.091, 13.047, 10.014], [1.095, 9.562, 9.78], [4.477, 7.814, 10.969], [10.932, 8.283, 5.811], [7.841, 6.246, 6.818], [7.606, 12.893, 9.237], [3.217, 5.011, 10.094], [6.864, 9.24, 5.226], [7.683, 13.208, 5.432], [6.388, 2.384, 11.157], [12.43, 10.852, 13.226], [4.937, 1.401, 6.85], [2.0, 1.747, 10.121], [6.683, 11.474, 3.534], [8.658, 1.499, 9.784]]}}, "run_times": ["a learned potential's quench at 0.5 K/ps in LAMMPS, 4 melts to a run, 4 runs (400 atoms): 4,495 to 5,050 s each on 4 vCPUs (AMD EPYC, Intel Xeon).", "a learned potential's quench of 6 small cells in LAMMPS (81 atoms): 195 s on 4 vCPUs (AMD EPYC).", "r²SCAN-D3 relaxation, 6 runs (80 to 83 atoms): 168 to 398 s each on 16 vCPUs (AMD EPYC).", "r²SCAN-D3 single point, 6 runs (80 to 83 atoms): 10 to 13 s each on 16 vCPUs (AMD EPYC).", "HSE06 single point, 6 runs (80 to 83 atoms): 26 to 148 s each on 16 vCPUs (AMD EPYC, Intel Xeon)."]}